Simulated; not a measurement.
{"formula": "Sr2Rh4GeBi3", "space_group": "P-4m2", "property": "Bader charges", "method": {"name": "r²SCAN, with Bader's analysis of the density", "program": "our DFT code", "known_error": "In our tests on over 100 crystals, our DFT code's and VASP's mean charges of an element differed by 0.01 e in the median, and by about 0.3 e at most, in perchlorates, where our DFT code's match a calculation with all the electrons."}, "notes": ["Sites are numbered by element in the order of the structure's list, and are given only where an element's atoms differ by 0.05 e or more.", "A Bader charge is not an oxidation state: in a salt it's usually smaller, and in an alloy it also counts how the atoms share the space.", "Our own script averages the atoms' charges, and gives any maximum of the density on a bond between two like atoms of a non-metal or metalloid to those atoms.", "Electrons between the atoms, as in an electride, count as an atom's unless the density has a maximum there.", "The values leave out spin–orbit coupling."], "caution": "The crystal's structure or ground state is in some doubt; see the notes after the results.", "values": {"mean_charges_e": {"Sr": 1.42, "Rh": -0.72, "Ge": -0.06, "Bi": 0.04}, "charges_of_unlike_sites_e": {"Rh1": -0.57, "Rh2": -0.57, "Rh3": -0.87, "Bi1": 0.14, "Bi2": -0.02}, "mean_basin_volumes_Å3": {"Sr": 19.2, "Rh": 22.8, "Ge": 20.2, "Bi": 25.9}}, "structure": {"cell": {"a": 4.583, "c": 10.836}, "sites": [["Sr", "2g", 0, 0.5, 0.2572], ["Rh", "1a", 0, 0, 0], ["Rh", "1b", 0.5, 0.5, 0], ["Rh", "2g", 0, 0.5, 0.6172], ["Ge", "1c", 0.5, 0.5, 0.5], ["Bi", "1d", 0, 0, 0.5], ["Bi", "2g", 0, 0.5, 0.8667]], "relaxed_in": "r²SCAN", "starting_structure": "a guess, made by putting other elements into a known structure and scaling its cell"}, "ground_state": {"method": "r²SCAN", "program": "our DFT code", "energy_above_hull_meV_per_atom": 96, "magnetic_order": "ferromagnetic", "kind_of_order_is_decided_in_this_method": false}, "notes_on_the_results": {"notes": ["The remaining notes are on the crystal's structure and ground state.", "The magnetic order is undecided, since the lowest states are too close to rank with confidence. DFT often gives a metal weak moments that the real one lacks, so this one's may not be real."]}, "run_times": {"this_property": ["Our DFT code, r²SCAN single point with Bader charges (10 atoms, 512 k-points, spin-polarised): 57 s on 16 vCPUs (AMD EPYC)."]}}